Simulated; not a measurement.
{"series": "Adsorption of the hydrogen halides on 4H-SiC(000-1), with one H on each top C atom, beyond DFT", "what_changes": "the halogen", "about": "These values are gathered from the members' own records, and the series may have further members that aren't given here. A pair of members is compared in the methods that have both. The methods disagree on it if two put it in opposite orders, each by more than any stated margin, and it's otherwise too close to tell if one is within that margin. Signs are counted likewise. A percentage is null where the mean size is within the margin. Agreement between methods doesn't show that they're right.", "quantities": [{"quantity": "adsorption energy, in eV", "methods_and_checks": ["Plane-wave PAW DFT, with one adsorbate in a periodic slab's cell. A learned potential proposed the poses, r²SCAN+rVV10 relaxed the best, and the other functionals took its lowest structure, which they relaxed again on metals and left as it was elsewhere, so another form may be lower in them. Each value is for the lowest structure found in which the adsorbate stays whole, counted from the clean slab and the free adsorbate, and is negative for binding. A member that reacted in every start, or in effect in its lowest structure, is missing. Reactions weren't searched for and no barrier was calculated, so a member with no remark on a lower product may be only metastable too. Members can also differ in their cell, as each one's coverage shows, and unlike surfaces in their slab's thickness and in how fully they're ended. The methods beyond DFT are single points on r²SCAN+rVV10's structures. The RPA takes the whole slab and PBEsol's orbitals, and rSE adds renormalised single excitations. A CCSD(T)-corrected value is RPA+rSE's on the slab, or failing that r²SCAN+rVV10's, plus CCSD(T)'s difference from it on a capped cluster."], "members": [{"member": "HF", "note": "1.0 per nm²; no bond to the surface; in r²SCAN+rVV10 its class is unchecked against measurements; in CCSD(T) its class is unchecked against measurements", "CCSD(T)-corrected": -0.13, "RPA+rSE": -0.17, "RPA": -0.09, "r²SCAN+rVV10": -0.2, "rev-vdW-DF2": -0.15, "RPBE-D3": -0.19, "HSE06-D3": -0.18, "ωB97M-V": -0.17}, {"member": "HCl", "note": "1.0 per nm²; no bond to the surface; in r²SCAN+rVV10 its class is unchecked against measurements; in CCSD(T) its class is unchecked against measurements", "CCSD(T)-corrected": -0.15, "RPA+rSE": -0.16, "RPA": -0.1, "r²SCAN+rVV10": -0.17, "rev-vdW-DF2": -0.16, "RPBE-D3": -0.21, "HSE06-D3": -0.22, "ωB97M-V": -0.18}], "agreement": {"margin": 0.05, "all methods": {"on_each_member's_sign": {"agree": 2, "disagree": 0}, "on_each_pair's_order": {"agree": 0, "disagree": 0, "too_close_to_tell": 1}}, "RPA+rSE against CCSD(T)-corrected": {"on_each_member's_sign": {"agree": 2, "disagree": 0}, "on_each_pair's_order": {"agree": 0, "disagree": 0, "too_close_to_tell": 1}, "mean_difference": -0.025, "mean_absolute_difference_as_percent_of_the_mean_size": 17.9, "mean_absolute_difference_in_changes_between_members_as_percent_of_their_mean_size": null}, "RPA against CCSD(T)-corrected": {"on_each_member's_sign": {"agree": 2, "disagree": 0}, "on_each_pair's_order": {"agree": 0, "disagree": 0, "too_close_to_tell": 1}, "mean_difference": 0.045, "mean_absolute_difference_as_percent_of_the_mean_size": 32.1, "mean_absolute_difference_in_changes_between_members_as_percent_of_their_mean_size": null}, "r²SCAN+rVV10 against CCSD(T)-corrected": {"on_each_member's_sign": {"agree": 2, "disagree": 0}, "on_each_pair's_order": {"agree": 0, "disagree": 0, "too_close_to_tell": 1}, "mean_difference": -0.045, "mean_absolute_difference_as_percent_of_the_mean_size": 32.1, "mean_absolute_difference_in_changes_between_members_as_percent_of_their_mean_size": null}, "rev-vdW-DF2 against CCSD(T)-corrected": {"on_each_member's_sign": {"agree": 2, "disagree": 0}, "on_each_pair's_order": {"agree": 0, "disagree": 0, "too_close_to_tell": 1}, "mean_difference": -0.015, "mean_absolute_difference_as_percent_of_the_mean_size": 10.7, "mean_absolute_difference_in_changes_between_members_as_percent_of_their_mean_size": null}, "RPBE-D3 against CCSD(T)-corrected": {"on_each_member's_sign": {"agree": 2, "disagree": 0}, "on_each_pair's_order": {"agree": 0, "disagree": 0, "too_close_to_tell": 1}, "mean_difference": -0.06, "mean_absolute_difference_as_percent_of_the_mean_size": 42.9, "mean_absolute_difference_in_changes_between_members_as_percent_of_their_mean_size": null}, "HSE06-D3 against CCSD(T)-corrected": {"on_each_member's_sign": {"agree": 2, "disagree": 0}, "on_each_pair's_order": {"agree": 0, "disagree": 0, "too_close_to_tell": 1}, "mean_difference": -0.06, "mean_absolute_difference_as_percent_of_the_mean_size": 42.9, "mean_absolute_difference_in_changes_between_members_as_percent_of_their_mean_size": null}, "ωB97M-V against CCSD(T)-corrected": {"on_each_member's_sign": {"agree": 2, "disagree": 0}, "on_each_pair's_order": {"agree": 0, "disagree": 0, "too_close_to_tell": 1}, "mean_difference": -0.035, "mean_absolute_difference_as_percent_of_the_mean_size": 25.0, "mean_absolute_difference_in_changes_between_members_as_percent_of_their_mean_size": null}}}]}